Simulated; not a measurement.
{"series": "Thermal ALD from Ru(acac)3 and CH3OH", "what_changes": "the film or its face", "about": "These values are gathered from the members' own records, and the series may have further members that aren't given here. A pair of members is compared in the methods that have both. The methods disagree on it if two put it in opposite orders, each by more than any stated margin, and it's otherwise too close to tell if one is within that margin. Signs are counted likewise. A percentage is null where the mean size is within the margin. Agreement between methods doesn't show that they're right.", "quantities": [{"quantity": "the lowest temperature at which one dose of the precursor by itself leaves a C atom a nm² in broken ligands, in K", "methods_and_checks": ["Our own mean-field simulations of thermal ALD on one face of the film, every 25 °C from 50 to 650 °C, with rate constants from plane-wave DFT: rev-vdW-DF2's structures and vibrations, and each functional's single points. Doses are 10 Pa of the precursor for 2 s and 100 Pa of each co-reactant for 10 s. optB88-vdW is close kin to rev-vdW-DF2, and RPBE has no dispersion, which can give a molecule a false barrier to landing. The model has only the film's own surface and buries free carbon only where a quantity says so, so it can miss the decomposition that ends a real window. It assumes that by-products never return, so that an uphill cycle can run, that a dose of Si or B limits itself, and that just one layer of a compound film can react in a cycle, and mixes freely. It also assumes that H and a co-reactant's own species don't crowd the precursor's, though in DFT's layers they do. Many windows rest on that, so a note gives rev-vdW-DF2's value with shared crowding where it differs. Each cycle has its own list of steps, whose choice can change a carbon-bearing precursor's growth hundreds of times, and decide whether there is any. A full layer can jam, since a step's products need their whole size in it, which can give a false lack of growth. Growth can be very sensitive to those sizes: making one residue 7% smaller cut one cycle's a hundredfold, and giving fragments that differ only in H their own sizes, in place of one, moved some onsets by over 200 K, in several functionals alike. Growth counts as the film's where it's near its composition, the precursor doesn't go on depositing with its residues, and no one foreign solid stays favoured, with over one atom a nm² of its foreign elements on the face, through all the doses (in unlimited growth, the precursor's) of the last cycle, or of most of the last ones where they swing. One usually is after some dose, so a real film may be impure. Growth doesn't count as self-limited where a longer dose of the precursor, or of a co-reactant with Al or Zn, was found to raise the deposit steeply, to several layers. All four functionals put every checked deposition from a halide, a carbonyl or RuO4 too far uphill, by about half of its enthalpy's mean size, so a lack of growth, or etching, may be false even where they agree. This model missed our pass mark against published processes (70% of each outcome right, and temperatures within 50 K, better than guessing their median and 75% in order). So did an earlier version, whose cases guided its changes. It ran at its own doses, on flat faces, and is fitted to no case, but wasn't built blind to any. Growth counted, self-limited or not, at any temperature that the paper tried, unless one foreign solid stayed favoured. The figures are rev-vdW-DF2's. Its new cases are too few for a pass. Of 6 processes that grew the metal, it grew it in 3, but all of those are just old cases with one more dose. In 6 that grew an oxide or a nitride, it grew no metal, but nothing else either. For 7 precursors, its temperatures of decomposition were a mean 219 K from the published ones (42% of the absolute temperature; +162 K with its sign), or 120 K (23%; +40 K) if their carbon can become graphite, against 85 K for guessing their median. Many of the published ones are only upper bounds, and one is disputed. On the old cases, which are no test of the changes, it grew the metal in 19 of the 24 that did (RPBE in 4, and rev-vdW-DF2 in 2 if every adsorbate crowds every other), and wrongly in 3 of the 11 that didn't. It was off by 78 K (16%; +58 K) in 18 lowest reported temperatures of growth, against 47 K for guessing, and by 267 K (50%; +255 K) in 8 of decomposition, or 126 K (24%; +37 K) with graphite, against 86 K. Temperatures outside 50 to 650 °C count as those ends, and without graphite 9 of the 15 precursors didn't decompose below 650 °C. Most of the processes that grew the metal burn the ligands of Ru, Rh or Ir, and none confirms the model's growth from a chloride, or of a silicide or an aluminide. The model also missed our pass mark on published processes for Co, Cu, Ni, Pt, W and four nitrides, with no silicide or aluminide among them. They were listed beforehand, but the model was then changed after runs on closely related cycles, and a few weren't calculated. In rev-vdW-DF2 it grew the metal in 13 of 15 that did (7 if every adsorbate crowds every other, and 4 in RPBE), though two of those were only a Cu precursor's own decomposition. The count stayed at 13 until more of nitrogen's steps were added, which made it 14, but that came after these results had been seen, so the gain is no test. It grew the metal in just 2 of 12 more that had been set aside as poorer tests. It grew a conducting nitride in 2 of 10 that did, and only from 450 °C. Of 28 that gave an oxide, another nitride or nothing, it wrongly grew the conductor in 11 (4 with that crowding), and nothing in 14. With O₂ or O₃ as the only co-reactant, all 12 processes of Co, Cu, Ni and W really gave oxides, but it gave the metal in 7. It was off by a mean 122 K (23% of the absolute temperature; +89 K with its sign) in 11 lowest reported temperatures of growth, most of all on the nitrides, against 79 K for guessing their median. In 11 temperatures of decomposition, many only bounds and none on Cu or Ni, it was off by 264 K (51%; +264 K), or 135 K (26%; +84 K) with graphite, against 66 K. Those figures count as 650 °C the 2 that didn't grow below that, and the 7 that didn't decompose (1 with graphite)."], "members": [{"member": "Ru(0001)", "note": "None up to 923 K in RPBE. Perhaps lower in rev-vdW-DF2, r²SCAN+rVV10 and optB88-vdW. The precursor's carbon has no sink in the model's main runs, so any that stays shuts the face, and limits the growth by assumption. A lack of deposition by the precursor alone, or a window's upper end, is therefore no sign that it's stable. In the other limit, if its carbon can also become graphite with no barrier, which may be too easy, the precursor alone first goes on depositing at 175 °C in rev-vdW-DF2. Only bare C atoms and chains become graphite, so any other fragments can jam the face, and delay that by over 100 K.", "rev-vdW-DF2": 323.0, "r²SCAN+rVV10": 323.0, "optB88-vdW": 323.0}, {"member": "Ru(10-11)", "note": "Perhaps lower in rev-vdW-DF2, r²SCAN+rVV10, optB88-vdW and RPBE. As the precursor lands, a ligand already lets go of much of its hold on the metal, so its binding includes that, and its first barriers aren't those of the whole molecule. Whether a search finds such a form is partly chance, and can make similar precursors' binding differ by over 2 eV. The precursor's carbon has no sink in the model's main runs, so any that stays shuts the face, and limits the growth by assumption. A lack of deposition by the precursor alone, or a window's upper end, is therefore no sign that it's stable. In the other limit, if its carbon can also become graphite with no barrier, which may be too easy, the precursor alone first goes on depositing at 175 °C in rev-vdW-DF2. Only bare C atoms and chains become graphite, so any other fragments can jam the face, and delay that by over 100 K.", "rev-vdW-DF2": 323.0, "r²SCAN+rVV10": 323.0, "optB88-vdW": 323.0, "RPBE": 323.0}, {"member": "Ru(10-15)", "note": "Perhaps lower in rev-vdW-DF2, r²SCAN+rVV10, optB88-vdW and RPBE. In the model all sites are alike, and each fragment and top has the best place that was found, so on this face every site can act as the step's edge, and the terraces have no paths of their own. As the precursor lands, a ligand already lets go of much of its hold on the metal, so its binding includes that, and its first barriers aren't those of the whole molecule. Whether a search finds such a form is partly chance, and can make similar precursors' binding differ by over 2 eV. The precursor's carbon has no sink in the model's main runs, so any that stays shuts the face, and limits the growth by assumption. A lack of deposition by the precursor alone, or a window's upper end, is therefore no sign that it's stable. In the other limit, if its carbon can also become graphite with no barrier, which may be too easy, the precursor alone first goes on depositing at 250 °C in rev-vdW-DF2. Only bare C atoms and chains become graphite, so any other fragments can jam the face, and delay that by over 100 K.", "rev-vdW-DF2": 323.0, "r²SCAN+rVV10": 323.0, "optB88-vdW": 323.0, "RPBE": 323.0}], "agreement": {"margin": 25.0, "all methods but RPBE": {"on_each_member's_sign": {"agree": 3, "disagree": 0}, "on_each_pair's_order": {"agree": 0, "disagree": 0, "too_close_to_tell": 3}}, "all methods": {"on_each_member's_sign": {"agree": 3, "disagree": 0}, "on_each_pair's_order": {"agree": 0, "disagree": 0, "too_close_to_tell": 3}}, "r²SCAN+rVV10 against rev-vdW-DF2": {"on_each_member's_sign": {"agree": 3, "disagree": 0}, "on_each_pair's_order": {"agree": 0, "disagree": 0, "too_close_to_tell": 3}, "mean_difference": 0.0, "mean_absolute_difference_as_percent_of_the_mean_size": 0.0, "mean_absolute_difference_in_changes_between_members_as_percent_of_their_mean_size": null}, "optB88-vdW against rev-vdW-DF2": {"on_each_member's_sign": {"agree": 3, "disagree": 0}, "on_each_pair's_order": {"agree": 0, "disagree": 0, "too_close_to_tell": 3}, "mean_difference": 0.0, "mean_absolute_difference_as_percent_of_the_mean_size": 0.0, "mean_absolute_difference_in_changes_between_members_as_percent_of_their_mean_size": null}, "RPBE against rev-vdW-DF2": {"on_each_member's_sign": {"agree": 2, "disagree": 0}, "on_each_pair's_order": {"agree": 0, "disagree": 0, "too_close_to_tell": 1}, "mean_difference": 0.0, "mean_absolute_difference_as_percent_of_the_mean_size": 0.0, "mean_absolute_difference_in_changes_between_members_as_percent_of_their_mean_size": null}}}, {"quantity": "the lowest temperature at which the precursor by itself goes on depositing if its carbon can also become graphite with no barrier, in K", "methods_and_checks": ["Our own mean-field simulations of thermal ALD on one face of the film, every 25 °C from 50 to 650 °C, with rate constants from plane-wave DFT: rev-vdW-DF2's structures and vibrations, and each functional's single points. Doses are 10 Pa of the precursor for 2 s and 100 Pa of each co-reactant for 10 s. optB88-vdW is close kin to rev-vdW-DF2, and RPBE has no dispersion, which can give a molecule a false barrier to landing. The model has only the film's own surface and buries free carbon only where a quantity says so, so it can miss the decomposition that ends a real window. It assumes that by-products never return, so that an uphill cycle can run, that a dose of Si or B limits itself, and that just one layer of a compound film can react in a cycle, and mixes freely. It also assumes that H and a co-reactant's own species don't crowd the precursor's, though in DFT's layers they do. Many windows rest on that, so a note gives rev-vdW-DF2's value with shared crowding where it differs. Each cycle has its own list of steps, whose choice can change a carbon-bearing precursor's growth hundreds of times, and decide whether there is any. A full layer can jam, since a step's products need their whole size in it, which can give a false lack of growth. Growth can be very sensitive to those sizes: making one residue 7% smaller cut one cycle's a hundredfold, and giving fragments that differ only in H their own sizes, in place of one, moved some onsets by over 200 K, in several functionals alike. Growth counts as the film's where it's near its composition, the precursor doesn't go on depositing with its residues, and no one foreign solid stays favoured, with over one atom a nm² of its foreign elements on the face, through all the doses (in unlimited growth, the precursor's) of the last cycle, or of most of the last ones where they swing. One usually is after some dose, so a real film may be impure. Growth doesn't count as self-limited where a longer dose of the precursor, or of a co-reactant with Al or Zn, was found to raise the deposit steeply, to several layers. All four functionals put every checked deposition from a halide, a carbonyl or RuO4 too far uphill, by about half of its enthalpy's mean size, so a lack of growth, or etching, may be false even where they agree. This model missed our pass mark against published processes (70% of each outcome right, and temperatures within 50 K, better than guessing their median and 75% in order). So did an earlier version, whose cases guided its changes. It ran at its own doses, on flat faces, and is fitted to no case, but wasn't built blind to any. Growth counted, self-limited or not, at any temperature that the paper tried, unless one foreign solid stayed favoured. The figures are rev-vdW-DF2's. Its new cases are too few for a pass. Of 6 processes that grew the metal, it grew it in 3, but all of those are just old cases with one more dose. In 6 that grew an oxide or a nitride, it grew no metal, but nothing else either. For 7 precursors, its temperatures of decomposition were a mean 219 K from the published ones (42% of the absolute temperature; +162 K with its sign), or 120 K (23%; +40 K) if their carbon can become graphite, against 85 K for guessing their median. Many of the published ones are only upper bounds, and one is disputed. On the old cases, which are no test of the changes, it grew the metal in 19 of the 24 that did (RPBE in 4, and rev-vdW-DF2 in 2 if every adsorbate crowds every other), and wrongly in 3 of the 11 that didn't. It was off by 78 K (16%; +58 K) in 18 lowest reported temperatures of growth, against 47 K for guessing, and by 267 K (50%; +255 K) in 8 of decomposition, or 126 K (24%; +37 K) with graphite, against 86 K. Temperatures outside 50 to 650 °C count as those ends, and without graphite 9 of the 15 precursors didn't decompose below 650 °C. Most of the processes that grew the metal burn the ligands of Ru, Rh or Ir, and none confirms the model's growth from a chloride, or of a silicide or an aluminide. The model also missed our pass mark on published processes for Co, Cu, Ni, Pt, W and four nitrides, with no silicide or aluminide among them. They were listed beforehand, but the model was then changed after runs on closely related cycles, and a few weren't calculated. In rev-vdW-DF2 it grew the metal in 13 of 15 that did (7 if every adsorbate crowds every other, and 4 in RPBE), though two of those were only a Cu precursor's own decomposition. The count stayed at 13 until more of nitrogen's steps were added, which made it 14, but that came after these results had been seen, so the gain is no test. It grew the metal in just 2 of 12 more that had been set aside as poorer tests. It grew a conducting nitride in 2 of 10 that did, and only from 450 °C. Of 28 that gave an oxide, another nitride or nothing, it wrongly grew the conductor in 11 (4 with that crowding), and nothing in 14. With O₂ or O₃ as the only co-reactant, all 12 processes of Co, Cu, Ni and W really gave oxides, but it gave the metal in 7. It was off by a mean 122 K (23% of the absolute temperature; +89 K with its sign) in 11 lowest reported temperatures of growth, most of all on the nitrides, against 79 K for guessing their median. In 11 temperatures of decomposition, many only bounds and none on Cu or Ni, it was off by 264 K (51%; +264 K), or 135 K (26%; +84 K) with graphite, against 66 K. Those figures count as 650 °C the 2 that didn't grow below that, and the 7 that didn't decompose (1 with graphite)."], "members": [{"member": "Ru(0001)", "note": "No temperature can be given in RPBE. The precursor's carbon has no sink in the model's main runs, so any that stays shuts the face, and limits the growth by assumption. A lack of deposition by the precursor alone, or a window's upper end, is therefore no sign that it's stable. In the other limit, if its carbon can also become graphite with no barrier, which may be too easy, the precursor alone first goes on depositing at 175 °C in rev-vdW-DF2. Only bare C atoms and chains become graphite, so any other fragments can jam the face, and delay that by over 100 K.", "rev-vdW-DF2": 448.0, "r²SCAN+rVV10": 498.0, "optB88-vdW": 448.0}, {"member": "Ru(10-11)", "note": "No temperature can be given in RPBE. As the precursor lands, a ligand already lets go of much of its hold on the metal, so its binding includes that, and its first barriers aren't those of the whole molecule. Whether a search finds such a form is partly chance, and can make similar precursors' binding differ by over 2 eV. The precursor's carbon has no sink in the model's main runs, so any that stays shuts the face, and limits the growth by assumption. A lack of deposition by the precursor alone, or a window's upper end, is therefore no sign that it's stable. In the other limit, if its carbon can also become graphite with no barrier, which may be too easy, the precursor alone first goes on depositing at 175 °C in rev-vdW-DF2. Only bare C atoms and chains become graphite, so any other fragments can jam the face, and delay that by over 100 K.", "rev-vdW-DF2": 448.0, "r²SCAN+rVV10": 473.0, "optB88-vdW": 448.0}, {"member": "Ru(10-15)", "note": "No temperature can be given in RPBE. With shared crowding, 548 K. In the model all sites are alike, and each fragment and top has the best place that was found, so on this face every site can act as the step's edge, and the terraces have no paths of their own. As the precursor lands, a ligand already lets go of much of its hold on the metal, so its binding includes that, and its first barriers aren't those of the whole molecule. Whether a search finds such a form is partly chance, and can make similar precursors' binding differ by over 2 eV. The precursor's carbon has no sink in the model's main runs, so any that stays shuts the face, and limits the growth by assumption. A lack of deposition by the precursor alone, or a window's upper end, is therefore no sign that it's stable. In the other limit, if its carbon can also become graphite with no barrier, which may be too easy, the precursor alone first goes on depositing at 250 °C in rev-vdW-DF2. Only bare C atoms and chains become graphite, so any other fragments can jam the face, and delay that by over 100 K.", "rev-vdW-DF2": 523.0, "r²SCAN+rVV10": 548.0, "optB88-vdW": 523.0}], "agreement": {"margin": 25.0, "all methods": {"on_each_member's_sign": {"agree": 3, "disagree": 0}, "on_each_pair's_order": {"agree": 2, "disagree": 0, "too_close_to_tell": 1}}, "r²SCAN+rVV10 against rev-vdW-DF2": {"on_each_member's_sign": {"agree": 3, "disagree": 0}, "on_each_pair's_order": {"agree": 2, "disagree": 0, "too_close_to_tell": 1}, "mean_difference": 33.3, "mean_absolute_difference_as_percent_of_the_mean_size": 7.0, "mean_absolute_difference_in_changes_between_members_as_percent_of_their_mean_size": 33.3}, "optB88-vdW against rev-vdW-DF2": {"on_each_member's_sign": {"agree": 3, "disagree": 0}, "on_each_pair's_order": {"agree": 2, "disagree": 0, "too_close_to_tell": 1}, "mean_difference": 0.0, "mean_absolute_difference_as_percent_of_the_mean_size": 0.0, "mean_absolute_difference_in_changes_between_members_as_percent_of_their_mean_size": 0.0}}}, {"quantity": "the width of the film's window of self-limited growth up to 400 °C, in K (25 for each temperature in it)", "methods_and_checks": ["Our own mean-field simulations of thermal ALD on one face of the film, every 25 °C from 50 to 650 °C, with rate constants from plane-wave DFT: rev-vdW-DF2's structures and vibrations, and each functional's single points. Doses are 10 Pa of the precursor for 2 s and 100 Pa of each co-reactant for 10 s. optB88-vdW is close kin to rev-vdW-DF2, and RPBE has no dispersion, which can give a molecule a false barrier to landing. The model has only the film's own surface and buries free carbon only where a quantity says so, so it can miss the decomposition that ends a real window. It assumes that by-products never return, so that an uphill cycle can run, that a dose of Si or B limits itself, and that just one layer of a compound film can react in a cycle, and mixes freely. It also assumes that H and a co-reactant's own species don't crowd the precursor's, though in DFT's layers they do. Many windows rest on that, so a note gives rev-vdW-DF2's value with shared crowding where it differs. Each cycle has its own list of steps, whose choice can change a carbon-bearing precursor's growth hundreds of times, and decide whether there is any. A full layer can jam, since a step's products need their whole size in it, which can give a false lack of growth. Growth can be very sensitive to those sizes: making one residue 7% smaller cut one cycle's a hundredfold, and giving fragments that differ only in H their own sizes, in place of one, moved some onsets by over 200 K, in several functionals alike. Growth counts as the film's where it's near its composition, the precursor doesn't go on depositing with its residues, and no one foreign solid stays favoured, with over one atom a nm² of its foreign elements on the face, through all the doses (in unlimited growth, the precursor's) of the last cycle, or of most of the last ones where they swing. One usually is after some dose, so a real film may be impure. Growth doesn't count as self-limited where a longer dose of the precursor, or of a co-reactant with Al or Zn, was found to raise the deposit steeply, to several layers. All four functionals put every checked deposition from a halide, a carbonyl or RuO4 too far uphill, by about half of its enthalpy's mean size, so a lack of growth, or etching, may be false even where they agree. This model missed our pass mark against published processes (70% of each outcome right, and temperatures within 50 K, better than guessing their median and 75% in order). So did an earlier version, whose cases guided its changes. It ran at its own doses, on flat faces, and is fitted to no case, but wasn't built blind to any. Growth counted, self-limited or not, at any temperature that the paper tried, unless one foreign solid stayed favoured. The figures are rev-vdW-DF2's. Its new cases are too few for a pass. Of 6 processes that grew the metal, it grew it in 3, but all of those are just old cases with one more dose. In 6 that grew an oxide or a nitride, it grew no metal, but nothing else either. For 7 precursors, its temperatures of decomposition were a mean 219 K from the published ones (42% of the absolute temperature; +162 K with its sign), or 120 K (23%; +40 K) if their carbon can become graphite, against 85 K for guessing their median. Many of the published ones are only upper bounds, and one is disputed. On the old cases, which are no test of the changes, it grew the metal in 19 of the 24 that did (RPBE in 4, and rev-vdW-DF2 in 2 if every adsorbate crowds every other), and wrongly in 3 of the 11 that didn't. It was off by 78 K (16%; +58 K) in 18 lowest reported temperatures of growth, against 47 K for guessing, and by 267 K (50%; +255 K) in 8 of decomposition, or 126 K (24%; +37 K) with graphite, against 86 K. Temperatures outside 50 to 650 °C count as those ends, and without graphite 9 of the 15 precursors didn't decompose below 650 °C. Most of the processes that grew the metal burn the ligands of Ru, Rh or Ir, and none confirms the model's growth from a chloride, or of a silicide or an aluminide. The model also missed our pass mark on published processes for Co, Cu, Ni, Pt, W and four nitrides, with no silicide or aluminide among them. They were listed beforehand, but the model was then changed after runs on closely related cycles, and a few weren't calculated. In rev-vdW-DF2 it grew the metal in 13 of 15 that did (7 if every adsorbate crowds every other, and 4 in RPBE), though two of those were only a Cu precursor's own decomposition. The count stayed at 13 until more of nitrogen's steps were added, which made it 14, but that came after these results had been seen, so the gain is no test. It grew the metal in just 2 of 12 more that had been set aside as poorer tests. It grew a conducting nitride in 2 of 10 that did, and only from 450 °C. Of 28 that gave an oxide, another nitride or nothing, it wrongly grew the conductor in 11 (4 with that crowding), and nothing in 14. With O₂ or O₃ as the only co-reactant, all 12 processes of Co, Cu, Ni and W really gave oxides, but it gave the metal in 7. It was off by a mean 122 K (23% of the absolute temperature; +89 K with its sign) in 11 lowest reported temperatures of growth, most of all on the nitrides, against 79 K for guessing their median. In 11 temperatures of decomposition, many only bounds and none on Cu or Ni, it was off by 264 K (51%; +264 K), or 135 K (26%; +84 K) with graphite, against 66 K. Those figures count as 650 °C the 2 that didn't grow below that, and the 7 that didn't decompose (1 with graphite)."], "members": [{"member": "Ru(0001)", "note": "The precursor's carbon has no sink in the model's main runs, so any that stays shuts the face, and limits the growth by assumption. A lack of deposition by the precursor alone, or a window's upper end, is therefore no sign that it's stable. In the other limit, if its carbon can also become graphite with no barrier, which may be too easy, the precursor alone first goes on depositing at 175 °C in rev-vdW-DF2. Only bare C atoms and chains become graphite, so any other fragments can jam the face, and delay that by over 100 K.", "rev-vdW-DF2": 0.0, "r²SCAN+rVV10": 0.0, "optB88-vdW": 0.0, "RPBE": 0.0}, {"member": "Ru(10-11)", "note": "As the precursor lands, a ligand already lets go of much of its hold on the metal, so its binding includes that, and its first barriers aren't those of the whole molecule. Whether a search finds such a form is partly chance, and can make similar precursors' binding differ by over 2 eV. The precursor's carbon has no sink in the model's main runs, so any that stays shuts the face, and limits the growth by assumption. A lack of deposition by the precursor alone, or a window's upper end, is therefore no sign that it's stable. In the other limit, if its carbon can also become graphite with no barrier, which may be too easy, the precursor alone first goes on depositing at 175 °C in rev-vdW-DF2. Only bare C atoms and chains become graphite, so any other fragments can jam the face, and delay that by over 100 K.", "rev-vdW-DF2": 0.0, "r²SCAN+rVV10": 0.0, "optB88-vdW": 0.0, "RPBE": 0.0}, {"member": "Ru(10-15)", "note": "In the model all sites are alike, and each fragment and top has the best place that was found, so on this face every site can act as the step's edge, and the terraces have no paths of their own. As the precursor lands, a ligand already lets go of much of its hold on the metal, so its binding includes that, and its first barriers aren't those of the whole molecule. Whether a search finds such a form is partly chance, and can make similar precursors' binding differ by over 2 eV. The precursor's carbon has no sink in the model's main runs, so any that stays shuts the face, and limits the growth by assumption. A lack of deposition by the precursor alone, or a window's upper end, is therefore no sign that it's stable. In the other limit, if its carbon can also become graphite with no barrier, which may be too easy, the precursor alone first goes on depositing at 250 °C in rev-vdW-DF2. Only bare C atoms and chains become graphite, so any other fragments can jam the face, and delay that by over 100 K.", "rev-vdW-DF2": 0.0, "r²SCAN+rVV10": 0.0, "optB88-vdW": 0.0, "RPBE": 0.0}], "agreement": {"margin": 25.0, "all methods but RPBE": {"on_each_member's_sign": {"agree": 0, "disagree": 0, "too_close_to_tell": 3}, "on_each_pair's_order": {"agree": 0, "disagree": 0, "too_close_to_tell": 3}}, "all methods": {"on_each_member's_sign": {"agree": 0, "disagree": 0, "too_close_to_tell": 3}, "on_each_pair's_order": {"agree": 0, "disagree": 0, "too_close_to_tell": 3}}, "r²SCAN+rVV10 against rev-vdW-DF2": {"on_each_member's_sign": {"agree": 0, "disagree": 0, "too_close_to_tell": 3}, "on_each_pair's_order": {"agree": 0, "disagree": 0, "too_close_to_tell": 3}, "mean_difference": 0.0, "mean_absolute_difference_as_percent_of_the_mean_size": null, "mean_absolute_difference_in_changes_between_members_as_percent_of_their_mean_size": null}, "optB88-vdW against rev-vdW-DF2": {"on_each_member's_sign": {"agree": 0, "disagree": 0, "too_close_to_tell": 3}, "on_each_pair's_order": {"agree": 0, "disagree": 0, "too_close_to_tell": 3}, "mean_difference": 0.0, "mean_absolute_difference_as_percent_of_the_mean_size": null, "mean_absolute_difference_in_changes_between_members_as_percent_of_their_mean_size": null}, "RPBE against rev-vdW-DF2": {"on_each_member's_sign": {"agree": 0, "disagree": 0, "too_close_to_tell": 3}, "on_each_pair's_order": {"agree": 0, "disagree": 0, "too_close_to_tell": 3}, "mean_difference": 0.0, "mean_absolute_difference_as_percent_of_the_mean_size": null, "mean_absolute_difference_in_changes_between_members_as_percent_of_their_mean_size": null}}}]}